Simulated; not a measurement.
{"formula": "Zn2Ta2O7", "space_group": "C2/c", "property": "phonon spectrum", "method": {"name": "harmonic phonons by finite displacements in r²SCAN", "program": "Our DFT code for the forces and phonopy 4.13 for the interpolation, with our own scripts for the force constants and sums", "known_error": "In our tests of r²SCAN, 11 of 136 crystals with a measured structure had an imaginary mode, and in 7 crystals whose lowest mode was at 20i to 73i cm⁻¹, VASP's lay within 9 cm⁻¹ of it."}, "notes": ["The LO–TO splitting is from Born charges and ε∞ found by perturbation theory in our DFT code with r²SCAN.", "The optical frequencies at Γ are without the shift of the longitudinal modes.", "The zone's boundary is listed only where a wave doubles the cell.", "A negative frequency is an imaginary one.", "Wavevectors q are in the reciprocal axes of the conventional cell. After ≡ comes the shortest equivalent one.", "The values leave out spin–orbit coupling.", "The remaining notes are on the crystal's structure and ground state.", "In a wide-gap oxide of Ti, V, Nb, Ta, Mo or W, the gap in r²SCAN is typically 0 to 15% below the measured edge of absorption, by our tests."], "caution": "Some of these results are doubtful; see the notes after them.", "values": {"has_imaginary_modes": null, "highest_frequency_cm-1": 968, "optical_frequencies_at_gamma_cm-1": [-8, 42, 55, 66, 67, 108, 111, 112, 117, 122, 124, 126, 127, 132, 155, 157, 172, 178, 195, 196, 204, 213, 220, 222, 226, 229, 240, 247, 253, 268, 270, 304, 306, 315, 327, 329, 341, 342, 357, 369, 387, 401, 415, 431, 443, 445, 471, 497, 515, 606, 652, 658, 675, 689, 741, 762, 773, 778, 842, 873, 881, 919, 926], "highest_longitudinal_frequency_at_gamma_cm-1": 968, "frequencies_at_zone_boundary_cm-1": {"q = (0, 0, 1/2)": [-2, -2, 36, 36, 55, 55, 68, 68, 94, 94, 109, 109, 122, 122, 130, 130, 159, 159, 176, 176, 181, 181, 206, 206, 218, 218, 227, 227, 241, 241, 247, 247, 268, 268, 306, 306, 322, 322, 337, 337, 342, 342, 385, 385, 406, 406, 440, 440, 456, 456, 508, 508, 640, 640, 677, 677, 743, 743, 768, 768, 840, 840, 877, 877, 923, 923], "q = (1/2, 1/2, 1/2)": [37, 45, 51, 62, 63, 76, 86, 91, 95, 99, 107, 117, 125, 129, 130, 139, 148, 164, 165, 170, 174, 183, 187, 202, 206, 209, 218, 235, 248, 255, 260, 272, 273, 280, 294, 302, 305, 312, 340, 342, 362, 388, 394, 399, 412, 424, 430, 439, 446, 475, 488, 505, 635, 655, 660, 691, 709, 717, 766, 795, 801, 838, 879, 881, 943, 958], "q = (1/2, 1/2, 0)": [42, 46, 53, 58, 62, 74, 84, 91, 98, 102, 112, 119, 122, 128, 134, 145, 147, 149, 167, 173, 178, 182, 184, 202, 205, 210, 223, 227, 247, 253, 268, 271, 273, 287, 291, 295, 308, 314, 337, 345, 369, 382, 394, 400, 408, 422, 432, 450, 456, 457, 496, 504, 635, 639, 673, 679, 693, 760, 763, 767, 813, 839, 879, 881, 944, 955], "q = (1, 0, 0) ≡ (0, 1, 0)": [43, 50, 62, 79, 84, 84, 88, 95, 95, 102, 110, 112, 120, 125, 134, 142, 152, 168, 174, 178, 182, 186, 188, 196, 199, 205, 210, 222, 247, 253, 268, 275, 276, 278, 294, 299, 313, 319, 345, 349, 360, 376, 382, 406, 409, 415, 430, 438, 444, 457, 495, 504, 606, 650, 666, 672, 690, 722, 741, 777, 842, 843, 896, 906, 919, 920], "q = (1, 0, 1/2) ≡ (0, 1, 1/2)": [52, 52, 65, 65, 77, 77, 90, 90, 101, 101, 116, 116, 124, 124, 145, 145, 159, 159, 170, 170, 180, 180, 196, 196, 202, 202, 220, 220, 249, 249, 267, 267, 278, 278, 303, 303, 310, 310, 346, 346, 368, 368, 397, 397, 415, 415, 431, 431, 450, 450, 500, 500, 620, 620, 679, 679, 698, 698, 764, 764, 843, 843, 900, 900, 920, 920]}, "dispersion_cm-1": {"(ζ, 0, 0)": {"ζ = 0": [0, 0, 0, 22, 42, 55, 66, 67, 108, 111, 112, 119, 122, 124, 127, 132, 155, 155, 157, 174, 178, 195, 196, 213, 217, 220, 226, 228, 229, 242, 247, 253, 268, 270, 304, 307, 315, 329, 341, 342, 357, 369, 387, 401, 411, 431, 443, 445, 445, 473, 497, 515, 614, 652, 658, 689, 741, 743, 762, 773, 818, 842, 873, 881, 926, 963], "ζ = 1/2*": [40, 43, 47, 51, 59, 77, 82, 88, 100, 103, 105, 114, 125, 130, 133, 135, 152, 157, 160, 163, 176, 177, 192, 205, 211, 211, 228, 230, 244, 251, 253, 273, 283, 288, 295, 298, 315, 326, 327, 338, 373, 380, 393, 401, 403, 429, 433, 450, 454, 458, 497, 500, 630, 646, 675, 681, 715, 719, 767, 800, 817, 818, 878, 882, 946, 953], "ζ = 1": [43, 50, 62, 79, 84, 84, 88, 95, 95, 102, 110, 112, 120, 125, 134, 142, 152, 168, 174, 178, 182, 186, 188, 196, 199, 205, 210, 222, 247, 253, 268, 275, 276, 278, 294, 299, 313, 319, 345, 349, 360, 376, 382, 406, 409, 415, 430, 438, 444, 457, 495, 504, 606, 650, 666, 672, 690, 722, 741, 777, 842, 843, 896, 906, 919, 920]}, "(0, ζ, 0)": {"ζ = 0": [-8, 0, 0, 0, 42, 55, 66, 67, 108, 111, 112, 117, 122, 124, 126, 127, 137, 155, 157, 172, 188, 195, 204, 213, 213, 220, 222, 227, 229, 240, 247, 253, 268, 271, 304, 307, 315, 327, 329, 342, 354, 357, 379, 387, 401, 415, 431, 445, 446, 471, 497, 520, 606, 658, 667, 675, 689, 762, 773, 778, 825, 842, 881, 914, 919, 926], "ζ = 1/2*": [24, 36, 59, 59, 67, 73, 87, 90, 101, 103, 110, 114, 117, 128, 129, 142, 151, 161, 167, 168, 181, 190, 193, 202, 209, 209, 216, 220, 228, 250, 256, 261, 275, 284, 296, 302, 315, 319, 337, 351, 361, 371, 376, 398, 399, 409, 435, 442, 445, 471, 496, 511, 606, 648, 665, 676, 698, 723, 751, 782, 845, 847, 886, 910, 919, 922], "ζ = 1": [43, 50, 62, 79, 84, 84, 88, 95, 95, 102, 110, 112, 120, 125, 134, 142, 152, 168, 174, 178, 182, 186, 188, 196, 199, 205, 210, 222, 247, 253, 268, 275, 276, 278, 294, 299, 313, 319, 345, 349, 360, 376, 382, 406, 409, 415, 430, 438, 444, 457, 495, 504, 606, 650, 666, 672, 690, 722, 741, 777, 842, 843, 896, 906, 919, 920]}, "(0, 0, ζ)": {"ζ = 0": [0, 0, 0, 14, 42, 55, 66, 67, 108, 111, 112, 118, 122, 124, 127, 132, 155, 157, 161, 175, 178, 195, 196, 204, 213, 220, 226, 229, 234, 247, 249, 253, 268, 270, 304, 307, 315, 328, 329, 341, 342, 357, 369, 387, 401, 419, 431, 443, 445, 471, 497, 515, 635, 652, 658, 689, 741, 746, 762, 773, 839, 842, 873, 881, 920, 926], "ζ = 1/4*": [-4, 10, 20, 35, 44, 51, 63, 74, 101, 108, 108, 113, 121, 123, 125, 135, 156, 159, 166, 177, 178, 189, 204, 204, 213, 219, 223, 234, 236, 240, 249, 251, 268, 269, 304, 307, 317, 327, 330, 341, 342, 349, 377, 387, 402, 413, 435, 442, 448, 466, 502, 513, 636, 646, 666, 686, 741, 745, 764, 771, 839, 842, 874, 880, 921, 925], "ζ = 1/3": [-4, 7, 26, 44, 46, 51, 62, 77, 94, 104, 108, 111, 121, 123, 126, 134, 157, 160, 169, 178, 179, 186, 205, 206, 214, 219, 223, 234, 237, 240, 248, 250, 267, 268, 305, 306, 319, 326, 332, 340, 342, 345, 381, 387, 403, 410, 437, 442, 450, 462, 504, 512, 637, 643, 670, 683, 742, 744, 765, 770, 840, 841, 875, 879, 922, 924], "ζ = 1/2": [-2, -2, 36, 36, 55, 55, 68, 68, 94, 94, 109, 109, 122, 122, 130, 130, 159, 159, 176, 176, 181, 181, 206, 206, 218, 218, 227, 227, 241, 241, 247, 247, 268, 268, 306, 306, 322, 322, 337, 337, 342, 342, 385, 385, 406, 406, 440, 440, 456, 456, 508, 508, 640, 640, 677, 677, 743, 743, 768, 768, 840, 840, 877, 877, 923, 923]}}, "density_of_states": {"bin_width_cm-1": 50, "percent_of_modes": [4, 10, 11, 10, 10, 8, 7, 5, 8, 3, 2, 0, 3, 4, 2, 3, 3, 3, 3, 1], "percent_imaginary": "<0.1"}, "mean_frequency_cm-1": null, "zero_point_energy_meV_per_atom": null, "vibrational_entropy_J_per_K_mol_atoms": null, "isochoric_heat_capacity_J_per_K_mol_atoms": null}, "structure": {"cell": {"a": 6.713, "b": 8.558, "c": 11.084, "beta": 111.13}, "sites": [["Zn", "8f", 0.203, 0.0646, 0.4962], ["Ta", "8f", 0.3002, 0.2179, 0.804], ["O", "4e", 0, 0.7502, 0.25], ["O", "8f", 0.1121, 0.1172, 0.0777], ["O", "8f", 0.1547, 0.2945, 0.3586], ["O", "8f", 0.186, 0.4738, 0.1236]], "relaxed_in": "r²SCAN", "starting_structure": "a guess, made by putting other elements into another crystal's structure, and relaxing or resizing it with learned potentials"}, "ground_state": {"method": "r²SCAN", "program": "our DFT code", "energy_above_hull_meV_per_atom": 77, "magnetic_order": "none"}, "notes_on_the_results": {"notes": ["The force constants are from frozen waves at 6 distinct wavevectors, on a superlattice that is at least 10 Å across. One more wave was calculated, where the interpolation was imaginary.", "It isn't settled whether any mode is imaginary. The lowest calculated mode is 8i cm⁻¹ at Γ. That mode's stiffness is within the calculation's noise of zero. It has 47% of its kinetic energy on Ta, 35% on O and 18% on Zn, and moves the atoms mostly along b. O moves furthest.", "The sums over the modes don't count as values, since they need every mode to be real, which is in doubt. With every imaginary mode taken as a real one of the same size, the sums over the zone give a mean frequency of 352 cm⁻¹, a zero-point energy of 65.5 meV per atom, and at 298 K an entropy of 22.9 and a heat capacity of 19.1 J/(K·mol of atoms). The lowest gap in the spectrum runs from 475 to 488 cm⁻¹.", "The dispersion's lines are in the reciprocal axes of the conventional cell, and run from Γ up to the wave that doubles the primitive cell. A point with * is interpolated, which is least sure for the lowest branches, and can make a real mode imaginary. At ζ = 0 the longitudinal modes have their shift for that direction. Here the interpolation may well make the lowest modes too soft.", "The remaining notes are on the crystal's structure and ground state.", "The crystal's relaxation moved far from the starting structure.", "Learned potentials relaxed some other structures of this formula and put them higher, and DFT didn't calculate them, so one may still be lower."]}, "run_times": {"this_property": ["Our DFT code, r²SCAN single point (22 atoms, 64 k-points): 21 s on 4 vCPUs (AMD EPYC).", "Our DFT code, r²SCAN single point, 186 runs: from 7 s (22 atoms, 64 k-points) to 51 s (66 atoms, 21 k-points) on 16 vCPUs (AMD EPYC), summing to 67 min.", "Our DFT code, r²SCAN DFPT permittivity and Born charges with their ground state (22 atoms, 32 k-points, further k-points of its own for the field's response): 14 s on 16 vCPUs (AMD EPYC).", "phonopy, phonon spectrum and thermal properties from given force constants (22 atoms): 7 s on 4 vCPUs (AMD EPYC).", "phonopy, phonon density of states from given force constants (22 atoms): 4 s on 4 vCPUs (AMD EPYC).", "phonopy, phonon dispersion from given force constants (22 atoms): 2 s on 4 vCPUs (AMD EPYC).", "Together these used 18 vCPU-hours."]}}